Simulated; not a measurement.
{"material": "Pn-3m Ag₂O(100) on Ibam SiS₂(110)", "family": "junctions of semiconductors and insulators", "design": {"substrate": "SiS2", "film": "Ag2O", "fit": 1}, "method": "One abrupt interface between two stoichiometric slabs in vacuum, at 0 K, with the film strained to the substrate. Indices are on the axes of each space group's standard setting. Each crystal was relaxed beforehand in r²SCAN+rVV10 in VASP. The learned potential PET-MAD ranked its faces and endings, and with D3 chose the arrangement, and but for magnetic metals and some other magnets set the film's thinning and inner displacements and each slab's far face, which DFT holds as they are. r²SCAN+rVV10 in our DFT code (PAW, 480 eV, dipole correction) relaxed up to 6 Å on each side of the interface, and the same atoms of each slab alone, for up to three pairs of endings. The values are those of the pair with the highest work of separation less the cost of its two cuts, which is the potential's less what the bare slabs gain in DFT. Band edges are those of the unstrained bulk crystals in HSE06, plus any spin–orbit shift from r²SCAN in VASP, lined up by the atoms' potentials in each slab's middle, and followed to the interface along any field there.", "check_against_measurements": {"summary": "The valence offsets were compared with published measurements on 103 pairs, whatever face was measured, and the conduction offsets on 40, many of them derived from measured gaps. They were 0.91 and 0.93 eV off (root mean square). Half of the valence offsets were within 0.38 eV, but 19 missed by over 1 eV, and the worst by 3.9 eV. Sorted afterwards, those with a face that is said to be made neutral by a partly filled plane, or with a warning of a field, did no better than predicting no change, and those with a gap of over 6 eV were about 1.2 eV off. The work and the dipole are unchecked. About a fifth of the library was added after this comparison: most of its magnets, ordered alloys and semimetals, every crystal of over 24 atoms, and those with Pr, Nd or a noble gas.", "properties": {"valence offset": {"bar": "missed, with a mean error in a change of 0.92 eV, against a bar of 0.35 and 1.76 for predicting no change", "least_change_taken_as_resolved": "0.95 eV"}, "conduction offset": {"bar": "missed, with a mean error in a change of 0.70 eV, against a bar of 0.35 and 1.42 for predicting no change", "least_change_taken_as_resolved": "0.95 eV"}}}, "known_limit": "Our DFT code often warns that a k-mesh, which is shifted off Γ, lacks the crystal's symmetry. For 107 bulk crystals with that warning, the HSE06 gaps were within 0.1 eV of VASP's. Its effect on the slabs is untested.", "warnings": ["Nothing tests how far the two crystals would react in time, or whether this interface could be grown. Other faces, endings or oxygen contents can give very different values."], "caution": "Some of these results are doubtful; see the notes after them.", "substrate": {"formula": "SiS2", "space_group": "Ibam", "lattice_lengths_A": [5.58, 9.494, 5.525], "face": "(110)", "cells_in_the_ending": 1, "outer_planes_before_relaxing": "S, S at 1.1 Å, Si₂ at 1.6 Å, S at 2.0 Å", "on_the_relaxed_bare_face": "each element's outermost atom lies at a depth of 0.0 Å for S and 1.6 Å for Si", "hse06_gap_eV": 3.88, "r2scan_rvv10_gap_without_spin_orbit_coupling_eV": 3.13, "spin_orbit_coupling_included": false, "bare_ionisation_energy_eV": 6.87, "bare_electron_affinity_eV": 2.99}, "film": {"formula": "Ag2O", "space_group": "Pn-3m", "lattice_lengths_A": [4.729, 4.729, 4.729], "face": "(100)", "cells_in_the_ending": 1, "outer_planes_before_relaxing": "Ag, O at 1.2 Å, Ag₂ at 2.4 Å (the cut goes through a plane of Ag₂, and leaves it partly filled, with Ag)", "on_the_relaxed_bare_face": "each element's outermost atom lies at a depth of 0.0 Å for Ag and 0.0 Å for O", "note": "The lattice lengths are the unstrained crystal's, and the bare levels the strained film's.", "hse06_gap_eV": 1.03, "r2scan_rvv10_gap_without_spin_orbit_coupling_eV": 0.24, "spin_orbit_coupling_included": true, "bare_ionisation_energy_eV": 6.01, "bare_electron_affinity_eV": 4.98}, "fit": "5 cells of Ag₂O(100) on 4 of SiS₂(110), with [02-1] along [1-10], in 121.7 Å² and 246 atoms; the film is strained by +4.5% and +4.2% in the plane and −8.8% along its normal", "values": {"valence_offset_eV": 2.11, "conduction_offset_eV": -0.73, "work_of_separation_J_per_m2": 0.51, "shortest_distance_across_A": 2.41, "interface_dipole_eV": 1.26, "alignment": "straddling (type I), with the lower conduction edge in Ag₂O and the higher valence edge in Ag₂O"}, "standard_errors": {}, "definitions": {"valence_offset_eV": "The film's valence edge less the substrate's.", "conduction_offset_eV": "The film's conduction edge less the substrate's.", "work_of_separation_J_per_m2": "The energy to part the interface into two relaxed slabs, with the film still strained.", "shortest_distance_across_A": "The shortest distance between an atom of the substrate and one of the film.", "interface_dipole_eV": "How far joining raises the film's levels against the substrate's, from where a common vacuum level puts them."}, "search": ["the learned potential PET-MAD, with D3's dispersion, relaxed 32 placings, and has a work of separation of 0.56 J/m² for this one", "SiS₂ ends, before relaxing and in one cell of its face, in S, S at 1.1 Å, Si₂ at 1.6 Å, S at 2.0 Å", "Ag₂O ends, before relaxing and in one cell of its face, in Ag, O at 1.2 Å, Ag₂ at 2.4 Å (the cut goes through a plane of Ag₂, and leaves it partly filled, with Ag)"], "other_endings": [], "bonding": "shortest distance across 2.41 Å (Ag–S, the film's atom first); contacts within 1.17 times their covalent radii and 0.7 Å of both atoms' shortest: Ag–S 4.1 per nm² at 2.41–2.68 Å", "structure": {"cell_A": [[0.0, 11.012, 0.0], [-11.049, 0.0, 0.0], [0.0, 0.0, 53.76]], "symbols": "S S Si Si S S S S Si Si S S S S Si Si S S S S Si Si S S S S Si Si S S S S Si Si S S S S Si Si S S S S Si Si S S S S Si Si S S S S Si Si S S S S Si Si S S S S Si Si S S S S Si Si S S S S Si Si S S S S Si Si S S S S Si Si S S Ag O Ag Ag O Ag Ag O Ag Ag O Ag Ag O Ag Ag O Ag Ag O Ag Ag O Ag Ag O Ag Ag O Ag Ag O Ag Ag O Ag Ag O Ag Ag O Ag Ag O Ag Ag O Ag Ag O Ag Ag O Ag Ag O Ag Ag O Ag Ag O Ag Ag O Ag Ag O Ag Ag O Ag Ag O Ag Ag O Ag Ag O Ag Ag O Ag Ag O Ag Ag O Ag Ag O Ag Ag O Ag Ag O Ag Ag O Ag Ag O Ag Ag O Ag Ag O Ag Ag O Ag Ag O Ag Ag O Ag Ag O Ag Ag O Ag Ag O Ag Ag O Ag Ag O Ag Ag O Ag Ag O Ag Ag O Ag Ag O Ag Ag O Ag", "substrate_atoms": 96, "positions_from_the_learned_potential_A": [[-5.53, 2.63, 7.41], [-2.77, 4.53, 8.64], [-6.91, 2.94, 9.0], [-4.15, 2.94, 9.0], [-2.76, 1.35, 9.34], [-5.53, 3.26, 10.6], [-2.76, 5.27, 12.28], [-2.76, 1.71, 13.42], [-1.38, 0.15, 13.86], [-4.14, 0.15, 13.86], [-5.52, 4.09, 14.29], [-5.52, 0.53, 15.44], [-2.76, 2.45, 17.09], [-5.52, 4.39, 18.23], [-4.14, 2.83, 18.67], [-6.91, 2.83, 18.67], [-5.52, 1.26, 19.1], [-2.76, 3.19, 20.26], [-5.52, 5.32, 21.89], [-5.47, 1.5, 22.92], [-4.18, 10.9, 23.46], [-1.4, 10.87, 23.62], [-2.81, 3.82, 23.79], [-2.87, 0.3, 25.13], [-8.29, 8.14, 7.41], [-5.53, 10.03, 8.64], [-9.67, 8.45, 9.0], [-6.91, 8.45, 9.0], [-5.53, 6.86, 9.34], [-8.29, 8.77, 10.6], [-5.52, 10.78, 12.28], [-5.52, 7.22, 13.42], [-4.14, 5.65, 13.86], [-6.91, 5.65, 13.86], [-8.29, 9.6, 14.29], [-8.29, 6.04, 15.44], [-5.52, 7.95, 17.09], [-8.29, 9.9, 18.23], [-6.91, 8.33, 18.67], [-9.67, 8.33, 18.67], [-8.29, 6.77, 19.1], [-5.53, 8.74, 20.25], [-8.38, 10.57, 21.94], [-8.34, 7.01, 23.52], [-6.84, 5.46, 23.55], [-4.04, 5.52, 23.41], [-5.63, 9.42, 23.94], [-5.37, 5.9, 25.09], [-0.0, 2.63, 7.41], [-8.29, 4.53, 8.64], [-1.38, 2.94, 9.0], [-9.67, 2.94, 9.0], [-8.29, 1.35, 9.34], [-0.0, 3.26, 10.6], [-8.29, 5.27, 12.28], [-8.29, 1.71, 13.42], [-6.91, 0.15, 13.86], [-9.67, 0.15, 13.86], [-11.05, 4.09, 14.29], [-11.05, 0.53, 15.44], [-8.29, 2.45, 17.09], [-11.05, 4.39, 18.23], [-9.67, 2.83, 18.67], [-1.38, 2.83, 18.67], [-11.05, 1.26, 19.1], [-8.29, 3.21, 20.25], [-10.9, 5.04, 21.99], [-0.1, 1.47, 23.07], [-9.73, 10.98, 23.55], [-6.92, 0.03, 23.4], [-8.08, 3.77, 23.79], [-8.26, 0.65, 24.99], [-2.76, 8.14, 7.41], [-0.0, 10.03, 8.64], [-4.14, 8.45, 9.0], [-1.39, 8.45, 9.0], [-0.0, 6.86, 9.34], [-2.77, 8.77, 10.6], [-11.05, 10.78, 12.28], [-11.05, 7.22, 13.42], [-9.67, 5.65, 13.86], [-1.38, 5.65, 13.86], [-2.76, 9.6, 14.29], [-2.76, 6.04, 15.44], [-11.05, 7.95, 17.09], [-2.76, 9.9, 18.23], [-1.38, 8.33, 18.67], [-4.14, 8.33, 18.67], [-2.76, 6.77, 19.1], [-11.05, 8.7, 20.26], [-2.72, 10.43, 21.99], [-2.58, 6.99, 23.01], [-1.34, 5.33, 23.49], [-9.6, 5.24, 23.65], [-11.0, 9.35, 24.07], [-0.03, 5.35, 25.21], [-1.68, 5.05, 46.35], [-0.99, 3.01, 46.23], [-2.62, 2.69, 45.06], [-10.54, 3.73, 45.06], [-4.42, 2.26, 44.08], [-1.66, 5.02, 42.95], [-0.55, 1.7, 42.95], [-1.11, 3.36, 41.85], [-2.77, 2.81, 40.78], [-10.5, 3.91, 40.78], [-4.42, 2.26, 39.7], [-1.66, 5.01, 38.62], [-0.55, 1.71, 38.62], [-1.11, 3.36, 37.54], [-2.77, 2.81, 36.46], [-10.5, 3.91, 36.46], [-4.42, 2.26, 35.39], [-1.66, 5.01, 34.31], [-0.55, 1.71, 34.3], [-1.11, 3.36, 33.23], [-2.77, 2.81, 32.15], [-10.5, 3.91, 32.15], [-4.42, 2.26, 31.08], [-1.65, 5.03, 29.94], [-0.5, 1.77, 29.98], [-0.98, 3.42, 28.84], [-2.72, 2.67, 27.92], [-10.23, 4.15, 28.02], [-4.37, 1.94, 26.92], [-0.27, 2.91, 25.81], [-8.3, 2.85, 46.35], [-7.62, 0.81, 46.23], [-9.25, 0.49, 45.06], [-6.12, 1.53, 45.06], [-11.05, 0.06, 44.08], [-8.29, 2.82, 42.95], [-7.18, 10.5, 42.95], [-7.74, 1.16, 41.85], [-9.39, 0.61, 40.78], [-6.08, 1.71, 40.78], [-0.0, 0.06, 39.7], [-8.29, 2.81, 38.62], [-7.18, 10.52, 38.62], [-7.74, 1.16, 37.54], [-9.39, 0.61, 36.46], [-6.08, 1.71, 36.46], [-0.0, 0.06, 35.39], [-8.29, 2.81, 34.31], [-7.18, 10.52, 34.3], [-7.74, 1.16, 33.23], [-9.39, 0.61, 32.15], [-6.08, 1.71, 32.15], [-0.0, 0.06, 31.08], [-8.34, 2.78, 29.97], [-7.31, 10.51, 29.99], [-7.92, 1.1, 28.83], [-9.69, 0.97, 27.71], [-6.06, 1.54, 27.97], [-0.19, 0.85, 26.36], [-7.51, 10.19, 26.73], [-10.51, 9.46, 46.35], [-9.83, 7.42, 46.23], [-0.41, 7.1, 45.06], [-8.33, 8.14, 45.06], [-2.21, 6.66, 44.08], [-10.5, 9.42, 42.95], [-9.39, 6.1, 42.95], [-9.95, 7.77, 41.85], [-0.56, 7.22, 40.78], [-8.29, 8.31, 40.78], [-2.21, 6.66, 39.7], [-10.5, 9.42, 38.62], [-9.39, 6.11, 38.62], [-9.95, 7.77, 37.54], [-0.56, 7.22, 36.46], [-8.29, 8.31, 36.46], [-2.21, 6.66, 35.39], [-10.5, 9.42, 34.31], [-9.39, 6.11, 34.3], [-9.95, 7.77, 33.23], [-0.56, 7.22, 32.15], [-8.29, 8.31, 32.15], [-2.21, 6.66, 31.08], [-10.74, 9.37, 29.97], [-9.69, 6.07, 30.08], [-10.36, 7.65, 28.92], [-0.92, 7.23, 27.67], [-8.36, 8.12, 28.49], [-2.43, 6.93, 26.28], [-8.0, 6.83, 26.13], [-6.1, 7.26, 46.35], [-5.41, 5.21, 46.23], [-7.04, 4.89, 45.06], [-3.91, 5.94, 45.06], [-8.84, 4.46, 44.08], [-6.08, 7.22, 42.95], [-4.97, 3.9, 42.95], [-5.53, 5.56, 41.85], [-7.18, 5.01, 40.78], [-3.87, 6.11, 40.78], [-8.84, 4.46, 39.7], [-6.08, 7.22, 38.62], [-4.97, 3.91, 38.62], [-5.53, 5.56, 37.54], [-7.18, 5.01, 36.46], [-3.87, 6.11, 36.46], [-8.84, 4.46, 35.39], [-6.08, 7.22, 34.31], [-4.97, 3.91, 34.3], [-5.53, 5.56, 33.23], [-7.18, 5.01, 32.15], [-3.87, 6.11, 32.15], [-8.84, 4.46, 31.08], [-5.91, 7.2, 30.08], [-4.8, 3.94, 29.98], [-5.3, 5.61, 28.93], [-7.11, 4.97, 28.07], [-3.76, 6.32, 27.72], [-8.71, 4.83, 26.83], [-4.99, 3.85, 26.36], [-3.89, 0.65, 46.35], [-3.2, 9.62, 46.23], [-4.83, 9.3, 45.06], [-1.7, 10.34, 45.06], [-6.63, 8.87, 44.08], [-3.87, 0.61, 42.95], [-2.76, 8.3, 42.95], [-3.32, 9.97, 41.85], [-4.97, 9.42, 40.78], [-1.66, 10.51, 40.78], [-6.63, 8.87, 39.7], [-3.87, 0.61, 38.62], [-2.76, 8.32, 38.62], [-3.32, 9.97, 37.54], [-4.97, 9.42, 36.46], [-1.66, 10.51, 36.46], [-6.63, 8.87, 35.39], [-3.87, 0.61, 34.31], [-2.76, 8.32, 34.3], [-3.32, 9.97, 33.23], [-4.97, 9.42, 32.15], [-1.66, 10.51, 32.15], [-6.63, 8.87, 31.08], [-3.78, 0.61, 29.95], [-2.65, 8.37, 29.94], [-3.1, 10.04, 28.79], [-4.89, 9.2, 28.03], [-1.5, 10.98, 27.76], [-6.64, 8.34, 27.29], [-2.76, 8.98, 25.97]], "relaxed_positions_A": [[-5.53, 2.63, 7.41], [-2.77, 4.53, 8.64], [-6.91, 2.94, 9.0], [-4.15, 2.94, 9.0], [-2.76, 1.35, 9.34], [-5.53, 3.26, 10.6], [-2.76, 5.27, 12.28], [-2.76, 1.71, 13.42], [-1.38, 0.15, 13.86], [-4.14, 0.15, 13.86], [-5.52, 4.09, 14.29], [-5.52, 0.53, 15.44], [-2.76, 2.45, 17.09], [-5.52, 4.39, 18.23], [-4.14, 2.83, 18.67], [-6.91, 2.83, 18.67], [-5.52, 1.26, 19.1], [-2.76, 3.2, 20.25], [-5.52, 5.32, 21.88], [-5.46, 1.51, 22.92], [-4.17, 10.92, 23.49], [-1.39, 10.88, 23.68], [-2.82, 3.83, 23.79], [-2.87, 0.29, 25.17], [-8.29, 8.14, 7.41], [-5.53, 10.03, 8.64], [-9.67, 8.45, 9.0], [-6.91, 8.45, 9.0], [-5.53, 6.86, 9.34], [-8.29, 8.77, 10.6], [-5.52, 10.78, 12.28], [-5.52, 7.22, 13.42], [-4.14, 5.65, 13.86], [-6.91, 5.65, 13.86], [-8.29, 9.6, 14.29], [-8.29, 6.04, 15.44], [-5.52, 7.95, 17.09], [-8.29, 9.9, 18.23], [-6.91, 8.33, 18.67], [-9.67, 8.33, 18.67], [-8.29, 6.77, 19.1], [-5.52, 8.73, 20.25], [-8.39, 10.59, 21.96], [-8.36, 7.0, 23.48], [-6.85, 5.48, 23.54], [-4.05, 5.53, 23.42], [-5.63, 9.43, 23.96], [-5.4, 5.92, 25.08], [-0.0, 2.63, 7.41], [-8.29, 4.53, 8.64], [-1.38, 2.94, 9.0], [-9.67, 2.94, 9.0], [-8.29, 1.35, 9.34], [-0.0, 3.26, 10.6], [-8.29, 5.27, 12.28], [-8.29, 1.71, 13.42], [-6.91, 0.15, 13.86], [-9.67, 0.15, 13.86], [-11.05, 4.09, 14.29], [-11.05, 0.53, 15.44], [-8.29, 2.45, 17.09], [-11.05, 4.39, 18.23], [-9.67, 2.83, 18.67], [-1.38, 2.83, 18.67], [-11.05, 1.26, 19.1], [-8.29, 3.2, 20.25], [-10.92, 5.04, 21.97], [-0.1, 1.47, 23.07], [-9.72, 11.0, 23.6], [-6.91, 0.04, 23.41], [-8.08, 3.77, 23.79], [-8.24, 0.67, 25.0], [-2.76, 8.14, 7.41], [-0.0, 10.03, 8.64], [-4.14, 8.45, 9.0], [-1.39, 8.45, 9.0], [-0.0, 6.86, 9.34], [-2.77, 8.77, 10.6], [-11.05, 10.78, 12.28], [-11.05, 7.22, 13.42], [-9.67, 5.65, 13.86], [-1.38, 5.65, 13.86], [-2.76, 9.6, 14.29], [-2.76, 6.04, 15.44], [-11.05, 7.95, 17.09], [-2.76, 9.9, 18.23], [-1.38, 8.33, 18.67], [-4.14, 8.33, 18.67], [-2.76, 6.77, 19.1], [-11.05, 8.7, 20.25], [-2.71, 10.45, 22.03], [-2.58, 7.0, 23.0], [-1.34, 5.33, 23.5], [-9.61, 5.23, 23.65], [-10.99, 9.36, 24.1], [-0.03, 5.34, 25.21], [-1.66, 5.03, 46.31], [-0.97, 2.99, 46.19], [-2.6, 2.67, 45.01], [-10.52, 3.72, 45.01], [-4.4, 2.24, 44.04], [-1.64, 5.0, 42.9], [-0.53, 1.68, 42.91], [-1.09, 3.34, 41.81], [-2.75, 2.79, 40.73], [-10.48, 3.89, 40.73], [-4.4, 2.24, 39.66], [-1.64, 5.0, 38.57], [-0.53, 1.69, 38.57], [-1.09, 3.34, 37.49], [-2.75, 2.79, 36.42], [-10.48, 3.89, 36.42], [-4.4, 2.24, 35.34], [-1.64, 5.0, 34.26], [-0.53, 1.69, 34.26], [-1.09, 3.34, 33.18], [-2.75, 2.79, 32.1], [-10.48, 3.89, 32.1], [-4.4, 2.24, 31.03], [-1.63, 5.01, 29.89], [-0.51, 1.76, 29.98], [-0.97, 3.4, 28.79], [-2.73, 2.69, 27.9], [-10.17, 4.15, 28.04], [-4.38, 1.97, 26.88], [-0.31, 2.92, 25.89], [-8.29, 2.83, 46.31], [-7.6, 0.79, 46.19], [-9.23, 0.47, 45.01], [-6.1, 1.51, 45.01], [-11.03, 0.04, 44.04], [-8.27, 2.8, 42.9], [-7.16, 10.49, 42.91], [-7.72, 1.14, 41.81], [-9.38, 0.59, 40.73], [-6.06, 1.69, 40.73], [0.02, 0.04, 39.66], [-8.27, 2.79, 38.57], [-7.16, 10.5, 38.57], [-7.72, 1.14, 37.49], [-9.38, 0.59, 36.42], [-6.06, 1.69, 36.42], [0.02, 0.04, 35.34], [-8.27, 2.79, 34.26], [-7.16, 10.5, 34.26], [-7.72, 1.14, 33.18], [-9.38, 0.59, 32.1], [-6.06, 1.69, 32.1], [0.02, 0.04, 31.03], [-8.31, 2.75, 29.95], [-7.28, 10.51, 29.98], [-7.91, 1.07, 28.79], [-9.73, 0.97, 27.72], [-6.06, 1.54, 27.96], [-0.19, 0.83, 26.3], [-7.51, 10.22, 26.77], [-10.5, 9.44, 46.31], [-9.81, 7.4, 46.19], [-0.39, 7.08, 45.01], [-8.31, 8.12, 45.01], [-2.19, 6.65, 44.04], [-10.48, 9.41, 42.9], [-9.37, 6.08, 42.91], [-9.93, 7.75, 41.81], [-0.54, 7.2, 40.73], [-8.27, 8.29, 40.73], [-2.19, 6.65, 39.66], [-10.48, 9.4, 38.57], [-9.37, 6.09, 38.57], [-9.93, 7.75, 37.49], [-0.54, 7.2, 36.42], [-8.27, 8.29, 36.42], [-2.19, 6.65, 35.34], [-10.48, 9.4, 34.26], [-9.37, 6.09, 34.26], [-9.93, 7.75, 33.18], [-0.54, 7.2, 32.1], [-8.27, 8.29, 32.1], [-2.19, 6.65, 31.03], [-10.74, 9.36, 29.93], [-9.67, 6.09, 30.09], [-10.38, 7.63, 28.91], [-0.93, 7.26, 27.66], [-8.38, 8.15, 28.5], [-2.42, 6.93, 26.25], [-8.03, 6.86, 26.14], [-6.08, 7.24, 46.31], [-5.39, 5.2, 46.19], [-7.02, 4.88, 45.01], [-3.89, 5.92, 45.01], [-8.82, 4.44, 44.04], [-6.06, 7.2, 42.9], [-4.95, 3.88, 42.91], [-5.51, 5.55, 41.81], [-7.17, 5.0, 40.73], [-3.85, 6.09, 40.73], [-8.82, 4.44, 39.66], [-6.06, 7.2, 38.57], [-4.95, 3.89, 38.57], [-5.51, 5.55, 37.49], [-7.17, 5.0, 36.42], [-3.85, 6.09, 36.42], [-8.82, 4.44, 35.34], [-6.06, 7.2, 34.26], [-4.95, 3.89, 34.26], [-5.51, 5.55, 33.18], [-7.17, 5.0, 32.1], [-3.85, 6.09, 32.1], [-8.82, 4.44, 31.03], [-5.92, 7.16, 30.04], [-4.82, 3.93, 29.97], [-5.29, 5.57, 28.89], [-7.12, 4.98, 28.04], [-3.72, 6.28, 27.72], [-8.72, 4.85, 26.76], [-5.03, 3.88, 26.35], [-3.87, 0.63, 46.31], [-3.18, 9.6, 46.19], [-4.81, 9.28, 45.01], [-1.68, 10.32, 45.01], [-6.61, 8.85, 44.04], [-3.85, 0.6, 42.9], [-2.74, 8.28, 42.91], [-3.3, 9.95, 41.81], [-4.96, 9.4, 40.73], [-1.64, 10.5, 40.73], [-6.61, 8.85, 39.66], [-3.85, 0.59, 38.57], [-2.74, 8.3, 38.57], [-3.3, 9.95, 37.49], [-4.96, 9.4, 36.42], [-1.64, 10.5, 36.42], [-6.61, 8.85, 35.34], [-3.85, 0.59, 34.26], [-2.74, 8.3, 34.26], [-3.3, 9.95, 33.18], [-4.96, 9.4, 32.1], [-1.64, 10.5, 32.1], [-6.61, 8.85, 31.03], [-3.76, 0.59, 29.92], [-2.66, 8.36, 29.93], [-3.1, 10.02, 28.74], [-4.92, 9.21, 28.04], [-1.43, 10.95, 27.77], [-6.66, 8.34, 27.29], [-2.77, 8.98, 26.03]], "largest_force_eV_per_A": 0.013}, "notes_on_the_results": {"warnings": ["Ag₂O's bare levels, and so the dipole, are those of its partly filled plane, and may be far from a real surface's. So may the line-up, where the crystals hardly bond.", "The joined cell has rearranged, moving an atom of Ag in Ag₂O by 1.6 Å, and another search could end elsewhere.", "Alone, the slab of Ag₂O has rearranged, moving an atom of Ag by 2.4 Å. Its bare levels are that slab's, and the work is measured against it."]}, "run_times": ["structure search with the learned potential PET-MAD and D3 (246 atoms): 742 s on 16 vCPUs (AMD EPYC).", "r²SCAN+rVV10 potentials and edges of a bulk crystal in our DFT code, 2 runs (6 atoms): 4 s each on 16 vCPUs (AMD EPYC).", "HSE06 band edges of a bulk crystal in our DFT code, 2 runs (6 atoms): 6 to 7 s each on 16 vCPUs (AMD EPYC).", "r²SCAN+rVV10 relaxation of a slab in our DFT code, 3 runs (96 to 246 atoms): 75 to 898 s each on 16 vCPUs (AMD EPYC).", "r²SCAN+rVV10 single point of a slab in our DFT code, 3 runs (96 to 246 atoms): 29 to 277 s each on 16 vCPUs (AMD EPYC)."]}